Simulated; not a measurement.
{"material": "amorphous Mg₅₉Si₄₁ oxynitride with 12% N", "family": "silicate, aluminate and oxynitride glasses", "design": {"Al": 0, "Mg": 59, "Sr": 0, "La": 0, "Y": 0, "Sc": 0, "Ta": 0, "Ti": 0, "nitrogen": 12}, "nominal_atomic_percent": {"Mg": 25.32, "Si": 17.59, "O": 50.23, "N": 6.85}, "method": "One small cell of this glass, which a learned potential quenched from the melt. r²SCAN in the DFT code relaxed the atoms without spin, in a cell whose volume the potential had set, and HSE06 was run on the result. A gap lies between a cell's highest filled and lowest empty levels at Γ, so tail and defect states count. The formation energy is from the elements' crystals and O₂ and N₂ molecules, with no correction. The quench is many orders of magnitude faster than any real melt's, and the glass has no hydrogen or pores, so a deposited film may be denser or lighter. This composition may crystallise, unmix or lose nitrogen when it is really melted.", "check_against_measurements": "None of these values has been checked against measurements.", "atoms_in_the_cell": {"Mg": 21, "N": 6, "O": 42, "Si": 15}, "shows_crystalline_order": false, "formation_energy_ev_per_atom": -2.668, "r2scan_gap_ev": 3.377, "hse06_gap_ev": 4.286, "relaxation": {"converged": true, "steps": 6, "energy_change_ev": -0.085, "largest_force_left_ev_per_angstrom": 0.041}, "structure_from_the_learned_potential": {"cubic_cell_side_angstrom": 10.023, "positions_angstrom": {"Mg": [[2.183, 3.448, 4.618], [6.77, 2.403, 8.0], [5.225, 0.318, 0.574], [2.992, 6.28, 6.376], [7.254, 2.082, 2.808], [9.732, 3.901, 2.877], [6.924, 7.259, 6.013], [2.503, 1.566, 2.539], [2.991, 5.44, 9.29], [0.588, 7.042, 9.856], [5.654, 6.847, 0.757], [0.487, 8.742, 3.506], [0.382, 2.016, 7.44], [0.203, 6.138, 5.354], [1.448, 3.688, 0.556], [3.904, 1.252, 8.066], [4.529, 8.851, 6.144], [8.095, 7.385, 8.536], [7.865, 4.612, 0.266], [2.163, 5.817, 2.76], [7.666, 3.648, 5.589]], "N": [[8.958, 0.015, 5.099], [0.022, 9.871, 7.639], [5.536, 2.793, 1.739], [6.882, 6.577, 4.106], [3.9, 2.426, 3.963], [5.869, 4.739, 9.69]], "O": [[4.752, 7.599, 2.655], [3.261, 8.031, 7.344], [8.962, 3.12, 1.211], [2.063, 1.22, 8.371], [0.419, 0.929, 0.224], [4.511, 5.121, 3.21], [3.645, 10.019, 1.797], [9.019, 8.326, 0.003], [7.434, 1.77, 6.332], [4.098, 5.203, 7.639], [8.162, 0.596, 1.391], [7.485, 6.075, 1.518], [0.893, 2.163, 5.533], [9.054, 5.69, 9.062], [4.47, 0.95, 6.255], [3.901, 7.134, 9.851], [1.337, 6.025, 7.928], [0.747, 8.101, 5.35], [1.54, 5.661, 0.823], [9.412, 4.68, 6.519], [1.825, 8.724, 9.486], [6.38, 6.697, 7.866], [5.278, 2.055, 9.241], [3.933, 9.597, 4.258], [8.625, 8.195, 2.563], [0.624, 3.586, 8.671], [9.414, 5.79, 3.453], [0.906, 0.649, 3.357], [6.517, 9.173, 6.128], [4.57, 6.989, 5.254], [6.47, 3.552, 4.041], [1.971, 5.375, 4.826], [1.576, 3.422, 2.612], [6.262, 0.823, 4.193], [8.9, 2.459, 3.929], [8.729, 7.648, 6.706], [3.386, 3.656, 0.162], [8.308, 2.003, 9.02], [2.193, 7.927, 2.861], [6.512, 8.734, 0.796], [6.526, 4.147, 7.125], [4.357, 9.629, 9.021]], "Si": [[1.06, 0.074, 8.918], [3.399, 8.353, 8.915], [8.068, 8.935, 1.159], [3.573, 8.772, 2.837], [9.708, 8.921, 6.307], [5.23, 6.513, 3.862], [7.303, 0.407, 5.501], [0.073, 4.957, 7.989], [4.63, 1.072, 4.662], [5.072, 3.511, 3.231], [5.679, 5.209, 8.025], [4.991, 3.366, 0.239], [8.067, 6.598, 2.938], [9.962, 1.329, 4.491], [8.989, 1.677, 0.387]]}}, "structure_relaxed_by_dft": {"cubic_cell_side_angstrom": 10.023, "positions_angstrom": {"Mg": [[2.198, 3.465, 4.614], [6.726, 2.382, 7.99], [5.224, 0.343, 0.561], [2.998, 6.276, 6.372], [7.247, 2.07, 2.853], [9.743, 3.893, 2.895], [6.893, 7.265, 6.011], [2.506, 1.58, 2.546], [2.986, 5.436, 9.286], [0.592, 7.028, 9.826], [5.652, 6.828, 0.73], [0.512, 8.75, 3.498], [0.466, 2.011, 7.4], [0.204, 6.158, 5.373], [1.407, 3.699, 0.565], [3.894, 1.254, 8.074], [4.507, 8.857, 6.152], [8.093, 7.378, 8.499], [7.849, 4.595, 0.245], [2.152, 5.83, 2.755], [7.678, 3.658, 5.623]], "N": [[8.952, 0.004, 5.08], [0.021, 9.872, 7.615], [5.56, 2.804, 1.744], [6.904, 6.586, 4.108], [3.927, 2.443, 3.971], [5.835, 4.762, 9.702]], "O": [[4.76, 7.603, 2.653], [3.25, 8.016, 7.349], [9.048, 3.13, 1.203], [2.063, 1.211, 8.388], [0.383, 0.916, 0.191], [4.531, 5.125, 3.22], [3.664, 0.011, 1.804], [9.002, 8.322, 10.01], [7.454, 1.772, 6.342], [4.088, 5.182, 7.629], [8.177, 0.595, 1.441], [7.498, 6.071, 1.511], [0.908, 2.16, 5.501], [9.04, 5.681, 9.037], [4.476, 0.948, 6.272], [3.896, 7.128, 9.844], [1.322, 5.999, 7.915], [0.753, 8.107, 5.329], [1.526, 5.668, 0.829], [9.408, 4.673, 6.496], [1.826, 8.72, 9.478], [6.367, 6.697, 7.867], [5.24, 2.068, 9.246], [3.917, 9.602, 4.272], [8.661, 8.188, 2.559], [0.589, 3.568, 8.656], [9.43, 5.792, 3.446], [0.903, 0.65, 3.344], [6.513, 9.176, 6.158], [4.603, 6.985, 5.269], [6.502, 3.567, 4.051], [1.972, 5.388, 4.822], [1.588, 3.424, 2.617], [6.26, 0.827, 4.215], [8.906, 2.455, 3.922], [8.743, 7.619, 6.666], [3.36, 3.656, 0.183], [8.175, 2.003, 9.119], [2.207, 7.939, 2.849], [6.514, 8.748, 0.811], [6.519, 4.147, 7.142], [4.364, 9.623, 9.013]], "Si": [[1.049, 0.059, 8.903], [3.402, 8.347, 8.914], [8.077, 8.935, 1.164], [3.585, 8.781, 2.835], [9.708, 8.914, 6.287], [5.25, 6.525, 3.863], [7.308, 0.402, 5.516], [0.057, 4.941, 7.971], [4.628, 1.076, 4.677], [5.108, 3.523, 3.244], [5.667, 5.21, 8.032], [4.973, 3.378, 0.251], [8.081, 6.592, 2.929], [9.96, 1.322, 4.48], [8.974, 1.676, 0.407]]}}, "run_times": ["a learned potential's quench at 7 K/ps in LAMMPS, 4 melts to a run, 4 runs (399 to 403 atoms): 3,781 to 5,409 s each on 4 vCPUs (AMD EPYC).", "a learned potential's quench of 6 small cells in LAMMPS (79 atoms): 324 s on 4 vCPUs (AMD EPYC).", "r²SCAN relaxation, 6 runs (77 to 84 atoms): 18 to 43 s each on 16 vCPUs (AMD EPYC, Intel Xeon).", "r²SCAN single point, 6 runs (77 to 84 atoms): 7 to 10 s each on 16 vCPUs (AMD EPYC, Intel Xeon).", "HSE06 single point, 6 runs (77 to 84 atoms): 13 to 25 s each on 16 vCPUs (AMD EPYC)."]}